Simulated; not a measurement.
{"formula": "Y7Fe2Se2", "space_group": "Imm2", "property": "Bader charges", "method": {"name": "r²SCAN, with Bader's analysis of the density", "program": "our DFT code", "known_error": "In our tests on over 100 crystals, our DFT code's and VASP's mean charges of an element differed by 0.01 e in the median, and by about 0.3 e at most, in perchlorates, where our DFT code's match a calculation with all the electrons."}, "notes": ["Sites are numbered by element in the order of the structure's list, and are given only where an element's atoms differ by 0.05 e or more.", "A Bader charge is not an oxidation state: in a salt it's usually smaller, and in an alloy it also counts how the atoms share the space.", "Our own script averages the atoms' charges, and gives any maximum of the density on a bond between two like atoms of a non-metal or metalloid to those atoms.", "Electrons between the atoms, as in an electride, count as an atom's unless the density has a maximum there.", "The remaining notes are on the crystal's structure and ground state.", "r²SCAN can give a metal moments that are too large, or that the real one lacks, and can choose the wrong order."], "values": {"mean_charges_e": {"Y": 1.19, "Fe": -2.54, "Se": -1.63}, "charges_of_unlike_sites_e": {"Y1": 1.05, "Y2": 1.36, "Y3": 1.0, "Y4": 1.29, "Se1": -1.61, "Se2": -1.66}, "mean_basin_volumes_Å3": {"Y": 20.5, "Fe": 34.9, "Se": 32.5}}, "structure": {"cell": {"a": 3.934, "b": 15.248, "c": 9.273}, "sites": [["Y", "2a", 0, 0, 0], ["Y", "4d", 0, 0.1235, 0.4031], ["Y", "4d", 0, 0.3139, 0.6174], ["Y", "4d", 0, 0.3625, 0.2472], ["Fe", "4d", 0, 0.2377, 0.9179], ["Se", "2a", 0, 0, 0.6537], ["Se", "2b", 0, 0.5, 0.748]], "relaxed_in": "r²SCAN", "starting_structure": "a guess, made by putting other elements into a known structure and scaling its cell"}, "ground_state": {"method": "r²SCAN", "program": "our DFT code", "energy_above_hull_meV_per_atom": 75, "magnetic_order": "antiferromagnetic"}, "run_times": {"this_property": ["Our DFT code, r²SCAN single point with Bader charges (22 atoms, 180 k-points, spin-polarised): 2.9 min on 16 vCPUs (AMD EPYC)."]}}